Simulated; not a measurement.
{"formula": "Y11Mn12C18", "space_group": "I-43m", "property": "magnetic ground state among collinear orders", "method": {"name": "r²SCAN", "program": "dft", "known_error": "On metals of V to Ni other than oxides and halides in our tests, it told rightly whether a magnet has a net moment or is an antiferromagnet in 82 of 96, made strong magnets' net moments 14% too large on average, and gave moments to 13 of 22 that have no magnetic order. Its competing phases and elements may have used any of our builds. Put on one zero, their energies agreed within 0.13 meV per atom in nine of ten, but about one magnetic run in fifty ended in another state."}, "notes": ["The moments are spins alone, and a site's is that within a sphere whose radius is about 0.4 of its atom's shortest bond.", "A label such as Y1 counts that element's sites, in the structure's order.", "Moments that are too large can reverse the polarisation's sign, as they do in iron.", "In our tests r²SCAN made most magnetic metals' net moments too large, a few by over half. A weak moment can be several times too large, and even a large one may not be real."], "caution": "Some of these results are doubtful; see the notes after them.", "values": {"magnetic_order": "ferrimagnetic", "kind_of_order_is_decided_in_this_method": false, "net_moment_μB_per_formula_unit": 3.06, "magnetisation_T": 0.067, "site_moments_μB": {"Y1": -0.04, "Mn": {"from": -1.65, "to": 1.73}, "C1": 0.0, "C2": [0.11, -0.01, -0.1]}, "spin_polarisation_at_fermi_level_percent": -78, "list_of_orders": [{"order": "spins opposed in half of the Mn–Mn pairs at 2.33 Å and half at 4.92 Å", "energy_meV_per_magnetic_atom": -20}, {"order": "spins opposed in 2/3 of the Mn–Mn pairs at 2.33 Å and 2/3 at 4.92 Å", "energy_meV_per_magnetic_atom": -20}, {"order": "spins opposed in 2/3 of the Mn–Mn pairs at 2.33 Å and 4/9 at 4.92 Å", "energy_meV_per_magnetic_atom": -18.2}, {"order": "spins opposed in none of the Mn–Mn pairs at 2.33 Å and 5/9 at 4.92 Å", "energy_meV_per_magnetic_atom": -9.9}, {"order": "the ground state's order (spins opposed in 5/6 of the Mn–Mn pairs at 2.33 Å and 61% at 4.92 Å)", "energy_meV_per_magnetic_atom": -6.0}, {"order": "parallel spins", "energy_meV_per_magnetic_atom": 0}, {"order": "spins opposed in all of the Mn–Mn pairs at 2.33 Å and 61% at 4.92 Å", "energy_meV_per_magnetic_atom": 10.4}]}, "structure": {"cell": {"a": 10.227}, "sites": [["Y", "2a", 0, 0, 0], ["Y", "8c", 0.2054, 0.2054, 0.2054], ["Y", "12d", 0.25, 0.5, 0], ["Mn", "24g", 0.0798, 0.0798, 0.7317], ["C", "12e", 0.4318, 0, 0], ["C", "24g", 0.2432, 0.2432, 0.4604]], "relaxed_in": "r²SCAN", "starting_structure": "a guess, made by putting other elements into another crystal's structure, and relaxing or resizing it with learned potentials"}, "ground_state": {"method": "r²SCAN", "program": "dft", "energy_above_hull_meV_per_atom": 0}, "notes_on_the_results": {"notes": ["By their coarse meshes of k-points, the list's energies can be several meV off.", "The polarisation is averaged over about 0.1 eV, and is negative since it favours the minority spin.", "The magnetic order is undecided, since the runs disagree on how the lowest states rank. One of them has a net moment of 8.9 μB per formula unit, and the values are for another. Spins are opposed in 5/6 of the Mn–Mn pairs at 2.31 Å and in 1/6 at 2.73 Å.", "This is the lowest state found from 36 collinear starts. The list's distances and energies, per Mn, are from rougher runs with fewer k-points, on the structure relaxed from parallel spins. With the two compared states relaxed and with the full k-points, this state lies 33 meV per Mn below parallel spins. The order that is lowest in the list has no final run to set against this one, so the pattern of the opposed spins is in doubt. The list leaves out further states, from −0.8 up.", "In its magnetic order, a distortion shifts atoms by up to 0.07 Å, which is averaged out in the structure that is given."]}}